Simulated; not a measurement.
{"property": "nucleation of a metal on a surface: a small cluster, flat against heaped", "metal": "Ni", "atoms": 3, "substrate": "monolayer WSe₂", "series": ["Ni clusters on monolayer WSe₂, by the number of atoms", "Clusters of 3 atoms on monolayer WSe₂, by the metal", "Clusters of 3 Ni atoms, by the substrate"], "slab": "It's one free-standing layer. Its cell has 48 atoms.", "method": "Plane-wave PAW DFT, with a dipole correction, a 2×2 k-mesh and 0.03 eV of Gaussian smearing, from which the energies are extrapolated to none. r²SCAN+rVV10 (cutoff 510 eV) chose the structures. PBEsol (420 eV) and rev-vdW-DF2 (420 eV) relaxed those again wherever they give a value, with no wider search. Each of these has its own lattice constant. In the DFT code each final energy had a search for lower electronic states with collinear spins, which doesn't try every magnetic order. There is no spin–orbit, zero-point or thermal term, and no vibrations were calculated. The free atom is in each method's lowest state, which needn't be the real atom's.", "search": "The learned potentials PET-MAD-S v1.6.0 and PET-OMat-S v1.0.0 (with D3) and a third one relaxed 370 random, grown and altered starts, and any that split or came within 4.3 Å of its periodic image was dropped. r²SCAN+rVV10 at 450 eV on a 1×1 k-mesh shifted off Γ began to relax 19 of their low structures, and went on with 6, of which 4 had the full settings. A potential also chose some of the relaxations' steps, but every structure here ends on DFT's own forces (at most 0.06 eV/Å, or 0.08 in the other relaxed methods).", "definitions": "A cluster is heaped if an atom sits on top of others, or stands over 1.2 Å above one and clearly further from the slab, so an upright one counts. Any other is called flat, and can be tilted, puckered or even three-dimensional. Either may be a saddle. One under which a bond of the slab has parted counts apart, as reacted. Reactions, alloying and defects weren't searched for. But for their difference, the energies are of the lower of flat and heaped, and a positive binding is a gain.", "known_errors": "This method missed our own marks against measurements. In r²SCAN+rVV10, dimers' binding on metals had a median error of 47% (0.09 eV; always guessing the measured median gives 34%), too strong in 6 of 14, with the right sign in 10 of 11 changes over 0.1 eV. Lone atoms' binding, nearly all on metals, had a median error of 26% (0.53 eV; always guessing the measured median gives 15%), too strong in 21 of 26, with the right sign in 48 of 62 changes over 0.1 eV. Whether the flat cluster of six is the lower gave the observed wetting in 50 of 59 pairs, and wrongly said 'wets' in 9 and 'does not wet' in 0, while guessing that metals alone are wetted gets 50. No nitride, silica or passivated face was among these. A search of twice the effort from another seed, on 25 random pairs of this sort, ended over 0.1 eV lower for 8 of 129 structures and as much higher for 1 (by at most 1.2 eV, or 11% of that one's binding against free atoms). It found 6 forms that the first hadn't, and missed 3. With a denser mesh (and a metal one layer thicker) or a wider sheet, the binding per atom of 12 clusters of four against free atoms moved by at most 0.09 eV (2%). Heaped less flat moved by at most 0.11 eV (10% of its mean size), but for one case whose new search missed the lowest heap, by 2.0 eV.", "doubts": ["Some of these results are doubtful; see the notes after them."], "note": "Its flat form's atoms differ in height by 1.4 Å, so that form isn't a level layer.", "energies_eV": {"heaped less flat, for the whole cluster (positive if flat is lower)": {"r²SCAN+rVV10": 0.52, "rev-vdW-DF2": 0.55}, "binding per atom, against lone adatoms": {"r²SCAN+rVV10": 0.14, "PBEsol": 0.09, "rev-vdW-DF2": 0.12}, "binding of the last atom, against a lone adatom": {"r²SCAN+rVV10": 0.35, "PBEsol": 0.35, "rev-vdW-DF2": 0.35}, "energy per atom over the bulk metal": {"r²SCAN+rVV10": 2.11, "PBEsol": 1.98, "rev-vdW-DF2": 1.97}, "binding per atom, against free atoms": {"r²SCAN+rVV10": 2.73, "PBEsol": 3.48, "rev-vdW-DF2": 2.91}}, "agreement_on_the_sign": {"heaped less flat, for the whole cluster (positive if flat is lower)": "all 2 methods agree", "binding per atom, against lone adatoms": "all 3 methods agree"}, "changes_of_form": ["In PBEsol the heaped cluster became flat."], "reacted_over_the_lowest_intact_in_r²SCAN+rVV10_eV": -1.6, "structures_in_r²SCAN+rVV10": {"surface_cell_ang": [[13.2, 0.0], [6.6, 11.43]], "flat": {"shape": "planar", "raised_atoms": 0, "distances_between_neighbours_ang": [2.38, 2.39], "each_atom's_nearest_in_the_slab_ang": ["W 2.31, W 2.31, Se 2.37, Se 2.37, Se 2.39, W 2.58", "Se 2.20, Se 2.22, Se 2.30", "Se 2.20, Se 2.22, Se 2.30"], "heights_over_the_clean_slab's_highest_atom_but_H_ang": [-0.49, 0.94, 0.94], "largest_move_of_a_slab_atom_but_H_ang": 0.89, "bader_charge_e": 0.21, "atoms'_Hirshfeld_moments_muB": [0.0, 0.0, 0.0], "moment_of_the_cell_muB": 0.0, "highest_filled_and_lowest_empty_level_on_the_mesh_from_the_vacuum_eV": [-4.52, -3.64], "binding_within_the_cluster_lifted_off_and_frozen_eV": 3.7, "binding_of_that_frozen_cluster_to_the_slab_eV": 4.5, "distance_to_its_periodic_image_ang": 9.6, "atoms_from_its_middle_ang": ["Ni 0.00 -0.47 -0.95", "Ni -1.78 0.23 0.48", "Ni 1.78 0.23 0.48"], "nearest_slab_atoms_ang": ["Se 3.54 1.19 -0.43", "Se -3.54 1.20 -0.43", "Se 0.00 1.56 0.31", "Se -1.76 -1.92 -0.31", "Se 1.76 -1.92 -0.31", "W 1.90 0.17 -2.09", "W -1.90 0.17 -2.09", "W 0.00 -2.80 -2.05", "Se 0.00 1.07 -3.54"]}, "heaped": {"shape": "planar", "raised_atoms": 1, "distances_between_neighbours_ang": [2.3, 2.31, 3.0], "each_atom's_nearest_in_the_slab_ang": ["Se 2.20, Se 2.24, Se 2.34", "Se 3.24", "Se 2.20, Se 2.26, Se 2.34"], "heights_over_the_clean_slab's_highest_atom_but_H_ang": [1.1, 2.81, 1.11], "largest_move_of_a_slab_atom_but_H_ang": 0.17, "bader_charge_e": 0.34, "atoms'_Hirshfeld_moments_muB": [0.3, 1.3, 0.3], "moment_of_the_cell_muB": 2.0, "highest_filled_and_lowest_empty_level_on_the_mesh_from_the_vacuum_eV": [-4.56, -3.96], "binding_within_the_cluster_lifted_off_and_frozen_eV": 3.96, "binding_of_that_frozen_cluster_to_the_slab_eV": 3.72, "distance_to_its_periodic_image_ang": 10.2, "atoms_from_its_middle_ang": ["Ni -0.86 1.23 -0.57", "Ni 0.23 0.14 1.14", "Ni 0.63 -1.37 -0.56"], "nearest_slab_atoms_ang": ["Se -1.12 -0.65 -1.69", "Se 0.77 2.35 -1.63", "Se 2.42 -0.52 -1.63", "Se -2.67 2.31 -1.58", "Se 0.67 -3.48 -1.58", "W -0.97 1.35 -3.29", "W 0.69 -1.52 -3.30"]}, "reacted": {"shape": "planar", "distances_between_neighbours_ang": [2.32, 2.32, 3.0], "each_atom's_nearest_in_the_slab_ang": ["Se 2.35, W 2.43", "Se 2.25, Se 2.25, Se 2.31", "Se 2.25, Se 2.25, Se 2.31"], "heights_over_the_clean_slab's_highest_atom_but_H_ang": [0.12, 1.04, 1.04], "slab_bonds_parted": {"Se–W": 3}, "largest_move_of_a_slab_atom_but_H_ang": 2.41, "bader_charge_e": 0.56, "atoms'_Hirshfeld_moments_muB": [0.7, 0.5, 0.5], "moment_of_the_cell_muB": 2.0, "highest_filled_and_lowest_empty_level_on_the_mesh_from_the_vacuum_eV": [-4.9, -4.45], "distance_to_its_periodic_image_ang": 10.2, "atoms_from_its_middle_ang": ["Ni 0.88 -0.51 -0.62", "Ni -1.19 -1.04 0.31", "Ni 0.31 1.55 0.31"], "nearest_slab_atoms_ang": ["Se 0.41 -0.24 1.68", "Se -1.34 2.68 -0.74", "Se -2.99 -0.18 -0.74", "Se -1.27 -3.11 -0.74", "Se 2.05 2.66 -0.74", "W 2.05 -1.18 -2.64", "W -1.17 -1.12 -2.38", "W 0.38 1.57 -2.38", "Se 3.57 -0.21 -0.84", "Se 1.96 -2.99 -0.84"]}}, "lone_adatom": {"binding_against_the_free_atom_eV": {"r²SCAN+rVV10": 2.59, "PBEsol": 3.39, "rev-vdW-DF2": 2.79}, "in_r²SCAN+rVV10": {"each_atom's_nearest_in_the_slab_ang": ["Se 2.21, Se 2.21, Se 2.21"], "heights_over_the_clean_slab's_highest_atom_but_H_ang": [0.94], "largest_move_of_a_slab_atom_but_H_ang": 0.13, "bader_charge_e": 0.22, "atoms'_Hirshfeld_moments_muB": [0.0], "moment_of_the_cell_muB": 0.0, "highest_filled_and_lowest_empty_level_on_the_mesh_from_the_vacuum_eV": [-5.07, -3.35]}}, "free_atom's_unpaired_electrons": {"r²SCAN+rVV10": 2.0, "PBEsol": 2.0, "rev-vdW-DF2": 2.0, "HSE06+D3(BJ)": 2.0}, "bulk_metal_cohesive_energy_eV": {"r²SCAN+rVV10": 4.85, "PBEsol": 5.46, "rev-vdW-DF2": 4.88}, "clean_slab_in_r²SCAN+rVV10": {"band_edges_from_the_vacuum_on_a_3x3_mesh_through_Gamma_eV": [-5.35, -3.64]}, "other_runs": "Those of the lone adatom, the clean slab and the other references are in this pair's record of two atoms, and each smaller cluster's in its own.", "notes_on_the_results": {"doubts": ["An atom of the flat cluster of 2 lies 0.6 Å below the slab's highest atom but H, and so in the surface or a hollow of it.", "With 3 Ni a reacted structure lies lower in r²SCAN+rVV10, so the intact ones that the energies use are only metastable.", "The program questioned the state or energy of the free atom in rev-vdW-DF2 (unfinished_search)."]}, "run_times": ["relaxations with a learned potential, and not DFT, 4 runs (51 atoms): 1 to 9 s each on one shared H100.", "search for a cluster's structures on the learned potential PET-MAD-S v1.6.0 (51 atoms): 245 s on 8 vCPUs (AMD EPYC).", "search for a cluster's structures on the learned potential PET-OMat-S v1.0.0 (51 atoms): 329 s on 8 vCPUs (AMD EPYC).", "r²SCAN+rVV10 points of a first look at a cluster, in the DFT code, 8 runs (51 atoms): 92 to 407 s each on 8 vCPUs (AMD EPYC).", "r²SCAN+rVV10 points of a first look at a cluster (first steps chosen on PET-MAD-S v1.6.0, corrected to them), in the DFT code, 3 runs (51 atoms): 117 to 381 s each on 8 vCPUs (AMD EPYC).", "r²SCAN+rVV10 points of a first look at a cluster (first steps chosen on PET-OMat-S v1.0.0, corrected to them), in the DFT code, 8 runs (51 atoms): 145 to 454 s each on 8 vCPUs (AMD EPYC).", "r²SCAN+rVV10 points that relax a cluster (first steps chosen on PET-MAD-S v1.6.0, corrected to them), in the DFT code, 3 runs (51 atoms): 70 to 461 s each on 8 vCPUs (AMD EPYC).", "r²SCAN+rVV10 points that relax a cluster (first steps chosen on PET-OMat-S v1.0.0, corrected to them), in the DFT code (51 atoms): 1,192 s on 8 vCPUs (AMD EPYC).", "r²SCAN+rVV10 points that relax a cluster, in the DFT code, 2 runs (51 atoms): 238 to 272 s each on 8 vCPUs (AMD EPYC).", "r²SCAN+rVV10 points that relax a cluster, with the search for lower states (first steps chosen on PET-MAD-S v1.6.0, corrected to them), in the DFT code, 3 runs (51 atoms): 588 to 1,207 s each on 16 vCPUs (AMD EPYC).", "r²SCAN+rVV10 points that relax a cluster, with the search for lower states, in the DFT code (51 atoms): 1,569 s on 16 vCPUs (AMD EPYC).", "PBEsol points that relax a cluster, with the search for lower states (first steps chosen on PET-MAD-S v1.6.0, corrected to them), in the DFT code, 2 runs (51 atoms): 119 to 546 s each on 16 vCPUs (AMD EPYC).", "rev-vdW-DF2 points that relax a cluster, with the search for lower states (first steps chosen on PET-MAD-S v1.6.0, corrected to them), in the DFT code, 2 runs (51 atoms): 252 to 264 s each on 16 vCPUs (AMD EPYC).", "r²SCAN+rVV10 single points of a cluster lifted off its slab, with the search for lower states, in the DFT code, 2 runs (3 atoms): 436 to 679 s each on 8 vCPUs (AMD EPYC)."]}